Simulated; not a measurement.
{"formula": "Ca5In4Sb5", "space_group": "P4nc", "property": "orbital make-up of the electronic states", "method": {"name": "r²SCAN+rVV10, with Löwdin's projections of the states", "program": "our DFT code", "known_error": "In our tests on 61 crystals, our DFT code and VASP agreed within 0.05 eV on a centre and 1 point on a share nine times in ten, but another choice of orbitals often changes a share by 10 to 60% of itself, and typically moves a centre by 0.1 eV, or by 0.3 for an early metal's d and 0.7 for a metal's p."}, "notes": ["Our DFT code projects the states on free atoms' orbitals, made orthogonal by Löwdin's method, and our own script averages over energy, so counts and shares are approximate.", "A shell's centre is the mean energy of the middle 80% of its filled states, over all its element's atoms, and its marks are the means around their 10% and 90% points. Its count includes its share of the bonds, so a formally empty shell has one too.", "Energies are from the Fermi level, and states are counted down to −17 eV. A shell may have gaps between its marks, so its centre is a mean and needn't be a level. Weight in a distant band can pull a mark far out, and the centre too.", "Densities of states are of both spins, and are converged to about 5%, except beside narrow peaks and in dips. Those at the Fermi level are averaged over about 0.1 eV, so beside a steep edge they take in its tail.", "The rest of the states lies in shells that aren't named, such as most elements' outer s, or in no orbital, as between the atoms. Most metals' empty p shells aren't projected on, so their neighbours' counts and shares take in part of that weight.", "The empty d shell of Ca is projected on for the shares, and not for the counts.", "The d shell of Ca is wide enough to take in part of the neighbours' states, so its weight at the Fermi level can be too high.", "These states are calculated without spin–orbit coupling, which would split In 5p and Sb 5p."], "values": {"filled_shells": {"In 5s": {"electrons_per_atom": 1.2, "centre_eV": -5.8, "lower_mark_eV": -9.6, "upper_mark_eV": -1.8}, "In 5p": {"electrons_per_atom": 2.3, "centre_eV": null, "lower_mark_eV": null, "upper_mark_eV": -0.8}, "Sb 5s": {"electrons_per_atom": 1.7, "centre_eV": -8.85, "lower_mark_eV": -9.8, "upper_mark_eV": -4.8}, "Sb 5p": {"electrons_per_atom": 4.2, "centre_eV": -1.9, "lower_mark_eV": -4.3, "upper_mark_eV": -0.4}}, "states_at_the_fermi_level_per_eV_per_atom": 0.6, "mean_states_per_eV_per_atom_in_ranges_from_the_fermi_level": {"−1.5 to 0 eV": 0.62, "−0.3 to 0 eV": 0.51, "0 to 0.3 eV": 0.24, "0 to 1.5 eV": 0.17}, "shares_at_the_fermi_level_percent": {"Sb 5p": 64, "Ca 3d": 16, "In 5p": 11, "In 5s": 4, "Sb 5s": 1, "the rest": 4}, "states_at_the_fermi_level_per_eV_per_atom_of_its_element": {"Ca 3d": 0.26, "In 5s": 0.085, "In 5p": 0.24, "Sb 5s": 0.014, "Sb 5p": 1.07}}, "structure": {"cell": {"a": 9.78, "c": 8.503}, "sites": [["Ca", "2a", 0, 0, 0], ["Ca", "8c", 0.0992, 0.3032, 0.324], ["In", "8c", 0.0774, 0.8063, 0.6694], ["Sb", "2a", 0, 0, 0.3615], ["Sb", "8c", 0.0904, 0.6869, -0.0056]], "relaxed_in": "r²SCAN+rVV10", "starting_structure": "a guess, made by putting other elements into a known structure and scaling its cell"}, "ground_state": {"method": "r²SCAN+rVV10", "program": "our DFT code", "energy_above_hull_meV_per_atom": 88, "magnetic_order": "none"}, "notes_on_the_results": {"notes": ["Part of In 5p lies far down, among the s bands, which pull its lower mark down to −8.9 eV, and can pull its centre too, which comes out at −3.32 eV, so neither is given as a value.", "Within 1.5 eV of the Fermi level the density of states, per eV and atom and averaged over about 0.1 eV, is highest (0.81) at −0.90 eV. Unaveraged, it is under 0.002, as in a gap or a very light band, from about +0.18 to +0.68 eV.", "The remaining notes are on the crystal's structure and ground state.", "The ground state's Fermi level lies about 0.2 eV below a gap of about 0.5 eV, with 2 holes between them for every 28 atoms."]}, "run_times": {"this_property": ["Our DFT code, r²SCAN+rVV10 single point with density of states, 2 runs (28 atoms, 4×4×4 k-mesh, 392-point k-mesh for the density of states): 4.7 to 5.2 min each on 16 vCPUs (Intel Xeon).", "Of these, the runs added for the analysis of the shells (methods run: r²SCAN+rVV10) used 83 vCPU-minutes.", "Of these, the runs added for the analysis of the Fermi level (methods run: r²SCAN+rVV10) used 74 vCPU-minutes.", "A calculation may also rest on runs that weren't added for it."]}}